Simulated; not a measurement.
{"formula": "FrK2PtO2", "space_group": "Pnnm", "property": "relaxed structure and formation energy", "method": {"name": "r²SCAN", "program": "dft", "known_error": "On oxides and halides in our tests, it missed measured formation enthalpies by 0.07 eV per atom and volumes by 1% on average."}, "notes": ["A learned potential took the relaxation's first steps, and DFT finished it. No distortion of lower symmetry was looked for, except any that an order of spins or orbitals brings, so the crystal may be unstable against one.", "The values with spin–orbit coupling rest on a further run, with no atom moved and the spins started along c. All the others leave it out.", "The hull is built from a list of measured and predicted phases of these elements, in the same method. Most of those were relaxed by a learned potential and then loosely by DFT, which in a few left the potential's cell as it was.", "The formation energy is relative to bcc Fr (a calculated form, as the solid has never been made), bcc K, fcc Pt and O₂ molecules.", "Our list of phases has no other structure of this formula, so none was compared.", "Nearly all the compounds of Fr from which the hull is built are copies of like elements' compounds, so a missing competing phase is likelier than usual.", "Francium has no stable isotope, so this crystal is radioactive.", "The magnetic orders were compared without spin–orbit coupling, which is strong on Pt, and can change which is lowest.", "r²SCAN can choose the wrong magnetic order, or give one to a crystal that really has none."], "caution": "Some of these results are doubtful; see the notes after them.", "values": {"formation_energy_eV_per_atom": -1.081, "energy_above_hull_meV_per_atom": 0, "band_gap_eV": 0.31, "gap_is_direct": false, "least_direct_gap_eV": 0.32, "density_g_per_cm3": 5.83, "volume_Å3_per_atom": 25.08, "magnetic_order": "ferromagnetic", "kind_of_order_is_decided_in_this_method": false, "net_moment_μB_per_formula_unit": 1.0, "formation_energy_with_spin_orbit_eV_per_atom": -1.077, "band_gap_with_spin_orbit_eV": 0.31, "dimensions_of_bonding": 3, "is_polar": false, "nearest_neighbours_Å": {"Pt–O": 1.94, "K–O": 2.56, "Fr–O": 3.29}, "neighbours": {"Fr": "6 O (4 at 3.29 and 2 at 3.99 Å), 6 K (2 at 3.56 and 4 at 3.79 Å) and 4 Pt at 3.85 Å", "K": "3 O (1 at 2.56 and 2 at 2.68 Å) [KO₃ trigonal plane]", "Pt": "2 O at 1.94 Å (180° apart)", "O": "1 Pt at 1.94 Å, 3 K (1 at 2.56 and 2 at 2.68 Å) and 3 Fr (2 at 3.29 and 1 at 3.99 Å)"}, "shortest_distances_of_other_pairs_Å": {"K–Pt": 3.31, "K–K": 3.9}, "lowest_mixture_of_other_formulas": [{"formula": "K3PtO2", "space_group": "P4_12_12", "share_of_atoms": 0.375, "formation_energy_eV_per_atom": -1.113, "structure_is_by_analogy": true}, {"formula": "K2PtO2", "space_group": "Immm", "share_of_atoms": 0.312, "formation_energy_eV_per_atom": -1.211, "structure_is_by_analogy": true}, {"formula": "Fr2O", "space_group": "R-3m", "share_of_atoms": 0.25, "formation_energy_eV_per_atom": -1.058, "structure_is_by_analogy": true}, {"formula": "KPt2", "space_group": "P-1", "share_of_atoms": 0.062, "formation_energy_eV_per_atom": -0.321, "structure_is_from": "our own calculations"}], "energy_above_that_mixture_meV_per_atom": -1}, "structure": {"cell": {"a": 6.087, "b": 10.478, "c": 4.719}, "sites": [["Fr", "2a", 0, 0, 0], ["K", "4g", 0.4469, 0.2191, 0], ["Pt", "2c", 0, 0.5, 0], ["O", "4g", 0.2096, 0.6394, 0]], "relaxed_in": "r²SCAN", "before_relaxation": {"source": "a guess, made by putting other elements into another crystal's structure, with its cell estimated from like compounds, by learned potentials and a fit to DFT's volumes", "space_group": "Pnnm", "cell": {"a": 6.011, "b": 10.8, "c": 4.558}, "sites": [["Fr", "2a", 0, 0, 0], ["K", "4g", 0.4339, 0.2234, 0], ["Pt", "2c", 0, 0.5, 0], ["O", "4g", 0.2226, 0.6323, 0]]}}, "notes_on_the_results": {"notes": ["The lowest orders that were compared lie within 1 meV per magnetic atom of each other, so in this method the crystal would order only below about 10 K, if at all, unless other pairs of spins couple more strongly.", "The relaxed crystal is itself among the listed phases, one built by analogy with a form of CsK₂PtO₂.", "The magnetic order is undecided, since the lowest states are too close to rank with confidence.", "The gap depends on the order: in r²SCAN and on the same k-points, another state, with opposed spins and no net moment, has a gap that is 0.05 eV wider.", "The band gap is indirect, from a point near k = (0.3, 0, 0) to Γ. Both edges of the gap belong to the minority spin. The least direct gap within one spin lies at Γ. Here k is in the reciprocal axes of the conventional cell.", "Spin–orbit coupling changes the gap by at most a third, and on average narrows the direct gaps by under a third of the least one, so the bands are taken not to be inverted by it.", "Without a U, the gap in r²SCAN of a compound with moments on an open d shell can be several times too narrow."]}, "run_times": {"relaxation_and_ground_state": ["The learned potential PET-MAD, first guess at the structure, which DFT may not use (12 atoms): 17 s on 4 vCPUs (AMD EPYC).", "r²SCAN single point, 11 runs: from 11 s (12 atoms, 40 k-points, light settings) to 63 s (24 atoms, 20 k-points, spin-polarised, light settings) on 4 vCPUs, summing to 7.2 min.", "r²SCAN single point, 2 runs (spin-polarised): 12 s (12 atoms, 126 k-points) and 28 s (24 atoms, 24 k-points, light settings) on 16 vCPUs.", "r²SCAN relaxation (12 atoms, 60 k-points, spin-polarised, 6 steps): 74 s on 16 vCPUs (Intel Xeon).", "r²SCAN single point with band energies, 2 runs (12 atoms, 126 k-points, spin-polarised): 13 s (bands at 18 k-points) and 30 s (bands at 112 k-points) on 16 vCPUs (AMD EPYC).", "r²SCAN single point with band energies (12 atoms, 40 k-points, bands at 17 k-points, spin-polarised): 42 s on 4 vCPUs (Intel Xeon).", "r²SCAN+SOC single point with band energies, 2 runs (12 atoms, 40 k-points): 52 s (bands at 17 k-points) and 3.6 min (with a search for the band edges over many further k-points) on 16 vCPUs (AMD EPYC).", "Together these used 2.4 vCPU-hours."]}}